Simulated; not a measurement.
{"material": "I4/mcm CoSn₂(101) on Fm-3m BaTe(100)", "family": "metals on semiconductors and insulators", "design": {"substrate": "BaTe", "film": "CoSn2", "fit": 1}, "method": "One abrupt interface between two stoichiometric slabs in vacuum, at 0 K, with the film strained to the substrate. Indices are on the axes of each space group's standard setting. Each crystal was relaxed beforehand in r²SCAN+rVV10 in VASP. The learned potential PET-MAD ranked its faces and endings, and with D3 chose the arrangement, and but for magnetic metals and some other magnets set the film's thinning and inner displacements and each slab's far face, which DFT holds as they are. r²SCAN+rVV10 in our DFT code (PAW, 480 eV, dipole correction) relaxed up to 6 Å on each side of the interface, and the same atoms of each slab alone, for up to three pairs of endings. The values are those of the pair with the highest work of separation less the cost of its two cuts, which is the potential's less what the bare slabs gain in DFT. Band edges are those of the unstrained bulk crystals in HSE06, plus any spin–orbit shift from r²SCAN in VASP, lined up by the atoms' potentials in each slab's middle, and followed to the interface along any field there.", "check_against_measurements": {"summary": "The barriers were compared with published measurements on 249 pairs, whatever face was measured and with a pair's two barriers related by its measured gap, and were 0.45 eV off for electrons and 0.53 for holes (root mean square), with the largest misses on wide gaps. Their differences between two substrates under one metal beat predicting none, though for electrons only narrowly without the gaps of over 5 eV, but those between two metals on one substrate didn't: they were 0.44 eV off against 0.38, though 70% of those measured at 0.2 eV or more had the right sign. The works were compared with those of 62 pairs, mostly from liquid drops on ceramics or glass and then raised by 28% (the median by which the solid metals' calculated surface energies exceed their liquids' measured surface tensions), and were 0.76 J/m² too high on average, most of all on nitrides, SiC and diamond, and their differences were worse than predicting none (1.04 against 0.54 J/m²). The dipole is unchecked. Where two metals' barriers were calculated to differ by 0.65 eV or more, the measured difference was typically a third of that, so a ranking of metals is the calculation's, and may not hold in real contacts. The 25 electron barriers that were calculated at 0.6 eV or less, with 1.5 eV or more for holes, were 0.5 eV too low on average. About a fifth of the library was added after this comparison: most of its magnets, ordered alloys and semimetals, every crystal of over 24 atoms, and those with Pr, Nd or a noble gas. Eleven electron barriers with those metals, seven of them Cr's, were then 0.77 eV off, or 0.43 without Cr on BN, which was 2.2 eV too low. Three more were stopped unfinished.", "properties": {"electron barrier": {"bar": "missed, with an error in a change of substrate of 0.63 eV, against a bar of 0.40 and 1.31 for predicting no change", "least_change_taken_as_resolved": "0.65 eV"}, "hole barrier": {"bar": "missed, with an error in a change of substrate of 0.80 eV, against a bar of 0.40 and 1.71 for predicting no change", "least_change_taken_as_resolved": "0.8 eV"}}, "failed": {"a barrier's change between two metals on one substrate": "an error of 0.44 eV, against a bar of 0.40 and 0.38 for predicting no change", "work of separation": "an error in a change of 1.04 J/m², against a bar of 0.45 and 0.54 for predicting no change"}}, "known_limit": "Against measurements of liquid metals on crystals with a gap, this method's works of separation did worse than predicting no change. They are those of ideal, clean faces, and can be many times the measured ones, above all on diamond, SiC and nitrides. Our DFT code often warns that a k-mesh, which is shifted off Γ, lacks the crystal's symmetry. For 107 bulk crystals with that warning, the HSE06 gaps were within 0.1 eV of VASP's. Its effect on the slabs is untested.", "warnings": ["Nothing tests how far the two crystals would react in time, or whether this interface could be grown. Other faces, endings or oxygen contents can give very different values."], "substrate": {"formula": "BaTe", "space_group": "Fm-3m", "lattice_lengths_A": [7.02, 7.02, 7.02], "face": "(100)", "cells_in_the_ending": 1, "outer_planes_before_relaxing": "BaTe, BaTe at 3.5 Å", "on_the_relaxed_bare_face": "each element's outermost atom lies at a depth of 0.0 Å for Te and 0.1 Å for Ba", "hse06_gap_eV": 2.04, "r2scan_rvv10_gap_without_spin_orbit_coupling_eV": 1.92, "spin_orbit_coupling_included": true, "bare_ionisation_energy_eV": 4.57, "bare_electron_affinity_eV": 2.53}, "film": {"formula": "CoSn2", "space_group": "I4/mcm", "lattice_lengths_A": [6.29, 6.29, 5.416], "face": "(101)", "cells_in_the_ending": 1, "outer_planes_before_relaxing": "Sn, Co at 0.3 Å, Sn at 0.7 Å, Sn at 2.1 Å", "on_the_relaxed_bare_face": "each element's outermost atom lies at a depth of 0.0 Å for Sn and 0.6 Å for Co", "note": "The lattice lengths are the unstrained crystal's, and the bare levels the strained film's.", "bare_work_function_eV": 4.36}, "fit": "4 cells of CoSn₂(101) on 4 of BaTe(100), with [1-1-1] along [011], in 98.6 Å² and 120 atoms; the film is strained by −0.7% and −4.9% in the plane and +3.4% along its normal", "values": {"electron_barrier_eV": 1.07, "hole_barrier_eV": 0.97, "work_of_separation_J_per_m2": 0.49, "shortest_distance_across_A": 3.34, "interface_dipole_eV": 0.76}, "standard_errors": {}, "definitions": {"electron_barrier_eV": "The substrate's conduction edge less the Fermi level.", "hole_barrier_eV": "The Fermi level less the substrate's valence edge.", "work_of_separation_J_per_m2": "The energy to part the interface into two relaxed slabs, with the film still strained.", "shortest_distance_across_A": "The shortest distance between an atom of the substrate and one of the film.", "interface_dipole_eV": "How far joining raises the film's levels against the substrate's, from where a common vacuum level puts them."}, "search": ["the learned potential PET-MAD, with D3's dispersion, relaxed 32 placings, and has a work of separation of 0.54 J/m² for this one", "BaTe ends, before relaxing and in one cell of its face, in BaTe, BaTe at 3.5 Å", "CoSn₂ ends, before relaxing and in one cell of its face, in Sn, Co at 0.3 Å, Sn at 0.7 Å, Sn at 2.1 Å"], "other_endings": [], "bonding": "shortest distance across 3.34 Å (Sn–Te, the film's atom first); contacts within 1.17 times their covalent radii and 0.7 Å of both atoms' shortest: Sn–Ba 5.1 per nm² at 3.47–3.93 Å, Co–Ba 3.0 per nm² at 3.49–3.93 Å", "structure": {"cell_A": [[4.964, 0.0, 0.0], [0.0, 19.857, 0.0], [0.0, 0.0, 46.08]], "symbols": "Ba Te Ba Te Ba Te Ba Te Ba Te Ba Te Ba Te Ba Te Ba Te Ba Te Ba Te Ba Te Ba Te Ba Te Ba Te Ba Te Ba Te Ba Te Ba Te Ba Te Ba Te Ba Te Ba Te Ba Te Sn Co Sn Sn Co Sn Sn Co Sn Sn Co Sn Sn Co Sn Sn Co Sn Sn Co Sn Sn Co Sn Sn Co Sn Sn Co Sn Sn Co Sn Sn Co Sn Sn Co Sn Sn Co Sn Sn Co Sn Sn Co Sn Sn Co Sn Sn Co Sn Sn Co Sn Sn Co Sn Sn Co Sn Sn Co Sn Sn Co Sn Sn Co Sn", "substrate_atoms": 48, "positions_from_the_learned_potential_A": [[2.49, 2.49, 7.2], [0.0, 0.0, 7.12], [0.01, 0.01, 10.6], [2.49, 2.49, 10.62], [2.48, 2.48, 14.12], [0.0, 0.0, 14.12], [0.0, 0.0, 17.63], [2.48, 2.48, 17.63], [2.44, 2.44, 21.15], [4.94, 19.85, 21.15], [4.86, 0.01, 24.74], [2.33, 2.45, 24.61], [2.49, 7.45, 7.2], [0.0, 4.97, 7.12], [0.01, 4.97, 10.6], [2.49, 7.45, 10.62], [2.48, 7.45, 14.12], [0.0, 4.96, 14.12], [0.0, 4.96, 17.63], [2.48, 7.45, 17.63], [2.45, 7.43, 21.13], [4.92, 4.96, 21.13], [4.73, 4.93, 24.6], [2.37, 7.42, 24.61], [2.49, 12.41, 7.2], [0.0, 9.93, 7.12], [0.01, 9.93, 10.6], [2.49, 12.42, 10.62], [2.48, 12.41, 14.12], [0.0, 9.93, 14.12], [0.0, 9.93, 17.63], [2.48, 12.41, 17.63], [2.51, 12.44, 21.13], [4.96, 9.92, 21.1], [0.05, 9.98, 24.52], [2.61, 12.42, 24.58], [2.49, 17.38, 7.2], [0.0, 14.9, 7.12], [0.01, 14.9, 10.6], [2.49, 17.38, 10.62], [2.48, 17.37, 14.12], [0.0, 14.89, 14.12], [0.0, 14.89, 17.63], [2.48, 17.37, 17.63], [2.49, 17.39, 21.17], [0.02, 14.91, 21.15], [0.19, 14.89, 24.7], [2.51, 17.39, 24.68], [1.44, 4.84, 38.96], [3.92, 4.57, 38.35], [4.96, 2.13, 38.43], [2.53, 2.86, 36.87], [3.77, 0.61, 36.38], [0.06, 4.94, 36.09], [0.0, 2.34, 34.74], [2.48, 1.68, 34.33], [2.49, 4.31, 34.04], [4.92, 5.06, 32.6], [1.21, 2.73, 32.29], [3.68, 2.06, 31.89], [2.4, 4.45, 30.56], [4.9, 3.79, 30.27], [1.14, 1.54, 29.72], [3.69, 2.29, 28.09], [3.55, 4.84, 28.32], [1.08, 4.46, 27.82], [2.68, 19.74, 38.96], [0.2, 19.46, 38.35], [1.24, 17.02, 38.43], [3.77, 17.76, 36.87], [0.05, 15.5, 36.38], [1.3, 19.83, 36.09], [1.24, 17.24, 34.74], [3.72, 16.58, 34.33], [3.73, 19.21, 34.04], [1.18, 0.1, 32.57], [2.42, 17.64, 32.27], [4.89, 16.98, 31.89], [3.59, 19.34, 30.49], [1.12, 18.7, 30.22], [2.32, 16.45, 29.74], [4.85, 17.16, 28.17], [4.74, 19.7, 28.21], [2.26, 19.39, 27.59], [3.92, 14.77, 38.96], [1.44, 14.5, 38.35], [2.48, 12.06, 38.43], [0.05, 12.79, 36.87], [1.29, 10.54, 36.38], [2.55, 14.87, 36.09], [2.48, 12.27, 34.74], [4.96, 11.61, 34.33], [0.01, 14.24, 34.04], [2.41, 15.01, 32.58], [3.65, 12.68, 32.29], [1.17, 12.02, 31.91], [4.79, 14.38, 30.55], [2.33, 13.74, 30.22], [3.58, 11.49, 29.77], [1.12, 12.17, 28.18], [0.85, 14.72, 28.27], [3.3, 14.41, 27.7], [0.2, 9.81, 38.96], [2.68, 9.53, 38.35], [3.72, 7.1, 38.43], [1.29, 7.83, 36.87], [2.53, 5.57, 36.38], [3.79, 9.9, 36.09], [3.72, 7.31, 34.74], [1.24, 6.65, 34.33], [1.25, 9.28, 34.04], [3.67, 10.04, 32.61], [4.92, 7.69, 32.31], [2.44, 7.03, 31.91], [1.16, 9.4, 30.61], [3.66, 8.79, 30.31], [4.82, 6.53, 29.78], [2.48, 7.22, 27.84], [2.22, 9.75, 28.37], [4.72, 9.32, 27.9]], "relaxed_positions_A": [[2.49, 2.49, 7.2], [0.0, 0.0, 7.12], [0.01, 0.01, 10.6], [2.49, 2.49, 10.62], [2.48, 2.48, 14.12], [0.0, 0.0, 14.12], [0.0, 0.0, 17.63], [2.48, 2.48, 17.63], [2.45, 2.47, 21.15], [4.95, 19.86, 21.16], [4.88, 0.04, 24.73], [2.34, 2.49, 24.63], [2.49, 7.45, 7.2], [0.0, 4.97, 7.12], [0.01, 4.97, 10.6], [2.49, 7.45, 10.62], [2.48, 7.45, 14.12], [0.0, 4.96, 14.12], [0.0, 4.96, 17.63], [2.48, 7.45, 17.63], [2.46, 7.45, 21.12], [4.94, 4.97, 21.12], [4.76, 4.97, 24.57], [2.39, 7.46, 24.65], [2.49, 12.41, 7.2], [0.0, 9.93, 7.12], [0.01, 9.93, 10.6], [2.49, 12.42, 10.62], [2.48, 12.41, 14.12], [0.0, 9.93, 14.12], [0.0, 9.93, 17.63], [2.48, 12.41, 17.63], [2.5, 12.45, 21.12], [4.96, 9.93, 21.1], [0.06, 10.02, 24.51], [2.61, 12.44, 24.6], [2.49, 17.38, 7.2], [0.0, 14.9, 7.12], [0.01, 14.9, 10.6], [2.49, 17.38, 10.62], [2.48, 17.37, 14.12], [0.0, 14.89, 14.12], [0.0, 14.89, 17.63], [2.48, 17.37, 17.63], [2.48, 17.4, 21.17], [0.02, 14.92, 21.16], [0.19, 14.92, 24.68], [2.51, 17.42, 24.7], [1.46, 4.85, 38.98], [3.94, 4.57, 38.38], [4.98, 2.14, 38.45], [2.55, 2.87, 36.89], [3.79, 0.61, 36.4], [0.08, 4.94, 36.12], [0.02, 2.35, 34.76], [2.5, 1.69, 34.36], [2.51, 4.32, 34.06], [4.93, 5.06, 32.59], [1.21, 2.73, 32.31], [3.7, 2.04, 31.91], [2.41, 4.42, 30.56], [4.9, 3.76, 30.27], [1.15, 1.5, 29.73], [3.66, 2.26, 28.18], [3.52, 4.82, 28.3], [1.05, 4.4, 27.82], [2.7, 19.74, 38.98], [0.22, 19.47, 38.38], [1.26, 17.03, 38.45], [3.79, 17.76, 36.89], [0.07, 15.51, 36.4], [1.33, 19.84, 36.12], [1.26, 17.24, 34.76], [3.74, 16.58, 34.36], [3.75, 19.21, 34.06], [1.2, 0.1, 32.57], [2.43, 17.63, 32.3], [4.91, 16.96, 31.91], [3.6, 19.31, 30.48], [1.13, 18.66, 30.24], [2.32, 16.42, 29.73], [4.84, 17.17, 28.21], [4.72, 19.71, 28.21], [2.24, 19.34, 27.59], [3.94, 14.78, 38.98], [1.46, 14.5, 38.38], [2.5, 12.06, 38.45], [0.07, 12.8, 36.89], [1.31, 10.54, 36.4], [2.57, 14.87, 36.12], [2.5, 12.28, 34.76], [4.98, 11.62, 34.36], [0.03, 14.25, 34.06], [2.43, 15.0, 32.58], [3.66, 12.67, 32.3], [1.18, 12.01, 31.91], [4.81, 14.36, 30.52], [2.33, 13.71, 30.23], [3.58, 11.47, 29.77], [1.1, 12.18, 28.22], [0.86, 14.73, 28.24], [3.31, 14.4, 27.7], [0.22, 9.81, 38.98], [2.7, 9.54, 38.38], [3.74, 7.1, 38.45], [1.31, 7.83, 36.89], [2.55, 5.58, 36.4], [3.81, 9.91, 36.12], [3.75, 7.31, 34.76], [1.26, 6.65, 34.36], [1.27, 9.28, 34.06], [3.69, 10.04, 32.6], [4.93, 7.69, 32.31], [2.45, 7.02, 31.92], [1.16, 9.38, 30.6], [3.65, 8.76, 30.29], [4.84, 6.49, 29.76], [2.42, 7.19, 27.98], [2.22, 9.74, 28.33], [4.71, 9.35, 27.9]], "largest_force_eV_per_A": 0.032}, "run_times": ["structure search with the learned potential PET-MAD and D3 (120 atoms): 99 s on 16 vCPUs (AMD EPYC).", "r²SCAN+rVV10 potentials and edges of a bulk crystal in our DFT code (2 atoms): 9 s on 16 vCPUs (AMD EPYC).", "HSE06 band edges of a bulk crystal in our DFT code (2 atoms): 9 s on 16 vCPUs (AMD EPYC).", "r²SCAN+rVV10 relaxation of a slab in our DFT code, 3 runs (48 to 120 atoms): 102 to 714 s each on 16 vCPUs (AMD EPYC, Intel Xeon).", "r²SCAN+rVV10 single point of a slab in our DFT code (120 atoms): 262 s on 60 vCPUs (AMD EPYC).", "r²SCAN+rVV10 single point of a slab in our DFT code, 2 runs (48 to 72 atoms): 34 to 131 s each on 16 vCPUs (AMD EPYC, Intel Xeon)."]}